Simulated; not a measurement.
{"series": "Thermal ALD on η₂-CuAl(001) from Cu(P(CH3)3)(acac)", "what_changes": "the co-reactant", "about": "These values are gathered from the members' own records, and the series may have further members that aren't given here. A pair of members is compared in the methods that have both. The methods disagree on it if two put it in opposite orders, each by more than any stated margin, and it's otherwise too close to tell if one is within that margin. Signs are counted likewise. A percentage is null where the mean size is within the margin. Agreement between methods doesn't show that they're right.", "quantities": [{"quantity": "the width of the film's window of self-limited growth up to 400 °C, in K (25 for each temperature in it)", "methods_and_checks": ["Our own mean-field simulations of thermal ALD on one face of the film, every 25 °C from 50 to 650 °C, with rate constants from plane-wave DFT: rev-vdW-DF2's structures and vibrations, and each functional's single points. Doses are 10 Pa of the precursor for 2 s and 100 Pa of each co-reactant for 10 s. optB88-vdW is close kin to rev-vdW-DF2, and RPBE has no dispersion, which can give a molecule a false barrier to landing. The model has only the film's own surface and buries free carbon only where a quantity says so, so it can miss the decomposition that ends a real window. It assumes that by-products never return, so that an uphill cycle can run, that a dose of Si or B limits itself, and that just one layer of a compound film can react in a cycle, and mixes freely. It also assumes that H and a co-reactant's own species don't crowd the precursor's, though in DFT's layers they do. Many windows rest on that, so a note gives rev-vdW-DF2's value with shared crowding where it differs. Each cycle has its own list of steps, whose choice can change a carbon-bearing precursor's growth hundreds of times, and decide whether there is any. A full layer can jam, since a step's products need their whole size in it, which can give a false lack of growth. Growth can be very sensitive to those sizes: making one residue 7% smaller cut one cycle's a hundredfold, and giving fragments that differ only in H their own sizes, in place of one, moved some onsets by over 200 K, in several functionals alike. Growth counts as the film's where it's near its composition, the precursor doesn't go on depositing with its residues, and no one foreign solid stays favoured, with over one atom a nm² of its foreign elements on the face, through all the doses (in unlimited growth, the precursor's) of the last cycle, or of most of the last ones where they swing. One usually is after some dose, so a real film may be impure. Growth doesn't count as self-limited where a longer dose of the precursor, or of a co-reactant with Al or Zn, was found to raise the deposit steeply, to several layers. All four functionals put every checked deposition from a halide, a carbonyl or RuO4 too far uphill, by about half of its enthalpy's mean size, so a lack of growth, or etching, may be false even where they agree. This model missed our pass mark against published processes (70% of each outcome right, and temperatures within 50 K, better than guessing their median and 75% in order). So did an earlier version, whose cases guided its changes. It ran at its own doses, on flat faces, and is fitted to no case, but wasn't built blind to any. Growth counted, self-limited or not, at any temperature that the paper tried, unless one foreign solid stayed favoured. The figures are rev-vdW-DF2's. Its new cases are too few for a pass. Of 6 processes that grew the metal, it grew it in 3, but all of those are just old cases with one more dose. In 6 that grew an oxide or a nitride, it grew no metal, but nothing else either. For 7 precursors, its temperatures of decomposition were a mean 219 K from the published ones (42% of the absolute temperature; +162 K with its sign), or 120 K (23%; +40 K) if their carbon can become graphite, against 85 K for guessing their median. Many of the published ones are only upper bounds, and one is disputed. On the old cases, which are no test of the changes, it grew the metal in 19 of the 24 that did (RPBE in 4, and rev-vdW-DF2 in 2 if every adsorbate crowds every other), and wrongly in 3 of the 11 that didn't. It was off by 78 K (16%; +58 K) in 18 lowest reported temperatures of growth, against 47 K for guessing, and by 267 K (50%; +255 K) in 8 of decomposition, or 126 K (24%; +37 K) with graphite, against 86 K. Temperatures outside 50 to 650 °C count as those ends, and without graphite 9 of the 15 precursors didn't decompose below 650 °C. Most of the processes that grew the metal burn the ligands of Ru, Rh or Ir, and none confirms the model's growth from a chloride, or of a silicide or an aluminide. The model also missed our pass mark on published processes for Co, Cu, Ni, Pt, W and four nitrides, with no silicide or aluminide among them. They were listed beforehand, but the model was then changed after runs on closely related cycles, and a few weren't calculated. In rev-vdW-DF2 it grew the metal in 13 of 15 that did (7 if every adsorbate crowds every other, and 4 in RPBE), though two of those were only a Cu precursor's own decomposition. The count stayed at 13 until more of nitrogen's steps were added, which made it 14, but that came after these results had been seen, so the gain is no test. It grew the metal in just 2 of 12 more that had been set aside as poorer tests. It grew a conducting nitride in 2 of 10 that did, and only from 450 °C. Of 28 that gave an oxide, another nitride or nothing, it wrongly grew the conductor in 11 (4 with that crowding), and nothing in 14. With O₂ or O₃ as the only co-reactant, all 12 processes of Co, Cu, Ni and W really gave oxides, but it gave the metal in 7. It was off by a mean 122 K (23% of the absolute temperature; +89 K with its sign) in 11 lowest reported temperatures of growth, most of all on the nitrides, against 79 K for guessing their median. In 11 temperatures of decomposition, many only bounds and none on Cu or Ni, it was off by 264 K (51%; +264 K), or 135 K (26%; +84 K) with graphite, against 66 K. Those figures count as 650 °C the 2 that didn't grow below that, and the 7 that didn't decompose (1 with graphite)."], "members": [{"member": "Al(C2H5)3", "note": "Any metal from the precursor by itself grows at this compound face's rates, though it would soon cover the face, so such growth may be false. The precursor's carbon has no sink in the model's main runs, so any that stays shuts the face, and limits the growth by assumption. A lack of deposition by the precursor alone, or a window's upper end, is therefore no sign that it's stable. In the other limit, if its carbon can also become graphite with no barrier, which may be too easy, the precursor alone still stops up to 650 °C in rev-vdW-DF2. Other residues, or fragments that don't reach bare C, can still shut the face, so that is no sign of stability either. Near or below the simulated amounts of O*, DFT's layers rebuild the face or react, so their saturation is unsure, and a real face may go on reacting.", "rev-vdW-DF2": 0.0, "r²SCAN+rVV10": 0.0, "optB88-vdW": 0.0, "RPBE": 0.0}, {"member": "Al(CH3)2Cl and then H2", "note": "Any metal from the precursor by itself grows at this compound face's rates, though it would soon cover the face, so such growth may be false. The precursor's carbon has no sink in the model's main runs, so any that stays shuts the face, and limits the growth by assumption. A lack of deposition by the precursor alone, or a window's upper end, is therefore no sign that it's stable. In the other limit, if its carbon can also become graphite with no barrier, which may be too easy, the precursor alone still stops up to 650 °C in rev-vdW-DF2. Other residues, or fragments that don't reach bare C, can still shut the face, so that is no sign of stability either. Near or below the simulated amounts of O*, DFT's layers rebuild the face or react, so their saturation is unsure, and a real face may go on reacting.", "rev-vdW-DF2": 0.0, "r²SCAN+rVV10": 0.0, "optB88-vdW": 0.0, "RPBE": 0.0}, {"member": "Al(CH3)3", "note": "Any metal from the precursor by itself grows at this compound face's rates, though it would soon cover the face, so such growth may be false. The precursor's carbon has no sink in the model's main runs, so any that stays shuts the face, and limits the growth by assumption. A lack of deposition by the precursor alone, or a window's upper end, is therefore no sign that it's stable. In the other limit, if its carbon can also become graphite with no barrier, which may be too easy, the precursor alone still stops up to 650 °C in rev-vdW-DF2. Other residues, or fragments that don't reach bare C, can still shut the face, so that is no sign of stability either. Near or below the simulated amounts of O*, DFT's layers rebuild the face or react, so their saturation is unsure, and a real face may go on reacting.", "rev-vdW-DF2": 0.0, "r²SCAN+rVV10": 0.0, "optB88-vdW": 0.0, "RPBE": 0.0}, {"member": "Al(CH3)3 and then H2", "note": "Any metal from the precursor by itself grows at this compound face's rates, though it would soon cover the face, so such growth may be false. The precursor's carbon has no sink in the model's main runs, so any that stays shuts the face, and limits the growth by assumption. A lack of deposition by the precursor alone, or a window's upper end, is therefore no sign that it's stable. In the other limit, if its carbon can also become graphite with no barrier, which may be too easy, the precursor alone still stops up to 650 °C in rev-vdW-DF2. Other residues, or fragments that don't reach bare C, can still shut the face, so that is no sign of stability either. Near or below the simulated amounts of O*, DFT's layers rebuild the face or react, so their saturation is unsure, and a real face may go on reacting.", "rev-vdW-DF2": 0.0, "r²SCAN+rVV10": 0.0, "optB88-vdW": 0.0, "RPBE": 0.0}, {"member": "Al(CH3CH(CH2)CH3)3", "note": "Any metal from the precursor by itself grows at this compound face's rates, though it would soon cover the face, so such growth may be false. The precursor's carbon has no sink in the model's main runs, so any that stays shuts the face, and limits the growth by assumption. A lack of deposition by the precursor alone, or a window's upper end, is therefore no sign that it's stable. In the other limit, if its carbon can also become graphite with no barrier, which may be too easy, the precursor alone still stops up to 650 °C in rev-vdW-DF2. Other residues, or fragments that don't reach bare C, can still shut the face, so that is no sign of stability either. At 250 °C in r²SCAN+rVV10 the cycles don't settle, but swing, and their mean is given. Such swings need the model's uniform layer, and may not be real. Near or below the simulated amounts of O*, DFT's layers rebuild the face or react, so their saturation is unsure, and a real face may go on reacting.", "rev-vdW-DF2": 0.0, "r²SCAN+rVV10": 0.0, "optB88-vdW": 0.0, "RPBE": 0.0}, {"member": "Al(N(CH3)2)3 and then H2", "note": "Any metal from the precursor by itself grows at this compound face's rates, though it would soon cover the face, so such growth may be false. The precursor's carbon has no sink in the model's main runs, so any that stays shuts the face, and limits the growth by assumption. A lack of deposition by the precursor alone, or a window's upper end, is therefore no sign that it's stable. In the other limit, if its carbon can also become graphite with no barrier, which may be too easy, the precursor alone still stops up to 650 °C in rev-vdW-DF2. Other residues, or fragments that don't reach bare C, can still shut the face, so that is no sign of stability either. At 200 °C in rev-vdW-DF2, where no growth is given, Cu starts to deposit within 200 more cycles, though perhaps not as the pure film. A functional was run so long at one temperature at most, so growth may start late at others too. Near or below the simulated amounts of O*, DFT's layers rebuild the face or react, so their saturation is unsure, and a real face may go on reacting.", "rev-vdW-DF2": 0.0, "r²SCAN+rVV10": 0.0, "optB88-vdW": 0.0, "RPBE": 0.0}, {"member": "AlCl3 and then H2", "note": "Any metal from the precursor by itself grows at this compound face's rates, though it would soon cover the face, so such growth may be false. The precursor's carbon has no sink in the model's main runs, so any that stays shuts the face, and limits the growth by assumption. A lack of deposition by the precursor alone, or a window's upper end, is therefore no sign that it's stable. In the other limit, if its carbon can also become graphite with no barrier, which may be too easy, the precursor alone still stops up to 650 °C in rev-vdW-DF2. Other residues, or fragments that don't reach bare C, can still shut the face, so that is no sign of stability either. Near or below the simulated amounts of O*, DFT's layers rebuild the face or react, so their saturation is unsure, and a real face may go on reacting.", "rev-vdW-DF2": 0.0, "r²SCAN+rVV10": 0.0, "optB88-vdW": 0.0, "RPBE": 0.0}, {"member": "AlH(CH3)2", "note": "Any metal from the precursor by itself grows at this compound face's rates, though it would soon cover the face, so such growth may be false. The precursor's carbon has no sink in the model's main runs, so any that stays shuts the face, and limits the growth by assumption. A lack of deposition by the precursor alone, or a window's upper end, is therefore no sign that it's stable. In the other limit, if its carbon can also become graphite with no barrier, which may be too easy, the precursor alone still stops up to 650 °C in rev-vdW-DF2. Other residues, or fragments that don't reach bare C, can still shut the face, so that is no sign of stability either. At 375 °C in rev-vdW-DF2; 100 °C in optB88-vdW the cycles don't settle, but swing, and their mean is given. Such swings need the model's uniform layer, and may not be real. Near or below the simulated amounts of O*, DFT's layers rebuild the face or react, so their saturation is unsure, and a real face may go on reacting.", "rev-vdW-DF2": 0.0, "r²SCAN+rVV10": 0.0, "optB88-vdW": 0.0, "RPBE": 0.0}, {"member": "AlH3(N(CH3)3)", "note": "Any metal from the precursor by itself grows at this compound face's rates, though it would soon cover the face, so such growth may be false. The precursor's carbon has no sink in the model's main runs, so any that stays shuts the face, and limits the growth by assumption. A lack of deposition by the precursor alone, or a window's upper end, is therefore no sign that it's stable. In the other limit, if its carbon can also become graphite with no barrier, which may be too easy, the precursor alone still stops up to 650 °C in rev-vdW-DF2. Other residues, or fragments that don't reach bare C, can still shut the face, so that is no sign of stability either. At 75 °C in optB88-vdW the cycles don't settle, but swing, and their mean is given. Such swings need the model's uniform layer, and may not be real. Near or below the simulated amounts of O*, DFT's layers rebuild the face or react, so their saturation is unsure, and a real face may go on reacting.", "rev-vdW-DF2": 0.0, "r²SCAN+rVV10": 0.0, "optB88-vdW": 0.0, "RPBE": 0.0}, {"member": "AlI3 and then H2", "note": "Any metal from the precursor by itself grows at this compound face's rates, though it would soon cover the face, so such growth may be false. The precursor's carbon has no sink in the model's main runs, so any that stays shuts the face, and limits the growth by assumption. A lack of deposition by the precursor alone, or a window's upper end, is therefore no sign that it's stable. In the other limit, if its carbon can also become graphite with no barrier, which may be too easy, the precursor alone still stops up to 650 °C in rev-vdW-DF2. Other residues, or fragments that don't reach bare C, can still shut the face, so that is no sign of stability either. Up to 400 °C the film is etched as CuI in only some functionals (325 to 400 °C in RPBE), so that may be their error. At 325 °C that gas's vapour pressure is about 1e-6 Pa in rev-vdW-DF2, 1e-10 Pa in r²SCAN+rVV10, 1e-7 Pa in optB88-vdW and 1e1 Pa in RPBE. Near or below the simulated amounts of O*, DFT's layers rebuild the face or react, so their saturation is unsure, and a real face may go on reacting.", "rev-vdW-DF2": 0.0, "r²SCAN+rVV10": 0.0, "optB88-vdW": 0.0, "RPBE": 0.0}], "agreement": {"margin": 25.0, "all methods but RPBE": {"on_each_member's_sign": {"agree": 0, "disagree": 0, "too_close_to_tell": 10}, "on_each_pair's_order": {"agree": 0, "disagree": 0, "too_close_to_tell": 45}}, "all methods": {"on_each_member's_sign": {"agree": 0, "disagree": 0, "too_close_to_tell": 10}, "on_each_pair's_order": {"agree": 0, "disagree": 0, "too_close_to_tell": 45}}, "r²SCAN+rVV10 against rev-vdW-DF2": {"on_each_member's_sign": {"agree": 0, "disagree": 0, "too_close_to_tell": 10}, "on_each_pair's_order": {"agree": 0, "disagree": 0, "too_close_to_tell": 45}, "mean_difference": 0.0, "mean_absolute_difference_as_percent_of_the_mean_size": null, "mean_absolute_difference_in_changes_between_members_as_percent_of_their_mean_size": null}, "optB88-vdW against rev-vdW-DF2": {"on_each_member's_sign": {"agree": 0, "disagree": 0, "too_close_to_tell": 10}, "on_each_pair's_order": {"agree": 0, "disagree": 0, "too_close_to_tell": 45}, "mean_difference": 0.0, "mean_absolute_difference_as_percent_of_the_mean_size": null, "mean_absolute_difference_in_changes_between_members_as_percent_of_their_mean_size": null}, "RPBE against rev-vdW-DF2": {"on_each_member's_sign": {"agree": 0, "disagree": 0, "too_close_to_tell": 10}, "on_each_pair's_order": {"agree": 0, "disagree": 0, "too_close_to_tell": 45}, "mean_difference": 0.0, "mean_absolute_difference_as_percent_of_the_mean_size": null, "mean_absolute_difference_in_changes_between_members_as_percent_of_their_mean_size": null}}}]}